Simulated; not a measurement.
{"formula": "Mn3Sn", "space_group": "Pmmn", "property": "magnetic ground state among collinear orders", "method": {"name": "r²SCAN", "program": "dft", "known_error": "On metals of V to Ni other than oxides and halides in our tests, it told rightly whether a magnet has a net moment or is an antiferromagnet in 82 of 96, made strong magnets' net moments 14% too large on average, and gave moments to 13 of 22 that have no magnetic order. Its competing phases and elements may have used any of our builds. Put on one zero, their energies agreed within 0.13 meV per atom in nine of ten, but about one magnetic run in fifty ended in another state."}, "notes": ["The moments are spins alone, and a site's is that within a sphere whose radius is about 0.4 of its atom's shortest bond.", "A label such as Mn1 counts that element's sites, in the structure's order.", "The values with spin–orbit coupling rest on a further run, with no atom moved and the spins started along c. All the others leave it out.", "Moments that are too large can reverse the polarisation's sign, as they do in iron.", "In our tests r²SCAN made most magnetic metals' net moments too large, a few by over half. A weak moment can be several times too large, and even a large one may not be real.", "r²SCAN's large moments on Mn made several metals' volumes over 5% too large in our tests."], "caution": "Some of these results are doubtful; see the notes after them.", "values": {"magnetic_order": "ferrimagnetic", "kind_of_order_is_decided_in_this_method": false, "net_moment_μB_per_formula_unit": 3.12, "magnetisation_T": 0.56, "site_moments_μB": {"Mn1": -4.0, "Mn2": 3.63, "Sn": -0.06}, "spin_polarisation_at_fermi_level_percent": -62, "with_spin_orbit": {"sizes_of_spin_moments_μB": {"Mn": {"from": 3.63, "to": 3.99}}, "net_spin_moment_μB_per_formula_unit": 3.14}, "without_it_on_the_same_k_points": {"sizes_of_spin_moments_μB": {"Mn": {"from": 3.63, "to": 3.99}}, "net_spin_moment_μB_per_formula_unit": 3.14}, "list_of_orders": [{"order": "the ground state's order (spins opposed in all of the Mn1–Mn2 pairs at 2.73 Å, all at 2.81 Å and all at 2.88 Å)", "energy_meV_per_magnetic_atom": -96}, {"order": "spins opposed in all of the Mn1–Mn2 pairs at 2.73 Å, all at 2.81 Å and none at 2.88 Å", "energy_meV_per_magnetic_atom": -86}, {"order": "spins opposed in none of the Mn1–Mn2 pairs at 2.73 Å, none at 2.81 Å and all at 2.88 Å", "energy_meV_per_magnetic_atom": -4.1}, {"order": "parallel spins", "energy_meV_per_magnetic_atom": 0}]}, "structure": {"origin_choice": 2, "cell": {"a": 4.68, "b": 5.731, "c": 4.84}, "sites": [["Mn", "2a", 0.25, 0.25, 0.1975], ["Mn", "4e", 0.25, 0.0012, 0.6795], ["Sn", "2b", 0.25, 0.75, 0.1831]], "relaxed_in": "r²SCAN", "starting_structure": "a guess, made by putting other elements into another crystal's structure, and relaxing or resizing it with learned potentials"}, "ground_state": {"method": "r²SCAN", "program": "dft", "energy_above_hull_meV_per_atom": 12}, "notes_on_the_results": {"notes": ["By their coarse meshes of k-points, the list's energies can be several meV off.", "The polarisation is averaged over about 0.1 eV, and is negative since it favours the minority spin.", "The crystal lies 12 meV per atom above another structure of this formula, one built by analogy with a form of Ni₃Sn, in space group Pm-3m.", "The magnetic order is undecided, since the lowest states are too close to rank with confidence. One of them has opposed spins and no net moment, and the values are for another. Spins are opposed in all of the Mn1–Mn2 pairs at 2.73 Å and in all at 2.81 Å.", "This is the lowest state found from 27 collinear starts. The list's distances and energies, per Mn, are from rougher runs with fewer k-points, on one structure close to the final one. With the two compared states relaxed and with the full k-points, this state lies 31 meV per Mn below parallel spins. The list leaves out further states, from +9.2 up."]}}